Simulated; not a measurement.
{"material": "amorphous Ge₁₈Se₆₅.₆S₁₆.₄", "family": "chalcogenide glasses", "design": {"Ge": 18, "As": 0, "Sb": 0, "Si": 0, "Ga": 0, "chalcogens": {"Se": 80, "S": 20}}, "nominal_atomic_percent": {"Ge": 18, "Se": 65.6, "S": 16.4}, "method": "One small cell of this glass, which a learned potential quenched from the melt. r²SCAN-D3 in the DFT code relaxed the atoms without spin, in a cell whose volume the potential had set, and HSE06 was run on the result. A gap lies between a cell's highest filled and lowest empty levels at Γ. The gap without tail states leaves about four orbitals per hundred atoms out of each band. The formation energy is from the elements' crystals, with no correction. The quench is many orders of magnitude faster than any real melt's, and the glass has no hydrogen or pores, so a deposited film may be denser or lighter. This composition may crystallise or unmix when it is really melted. In tests r²SCAN-D3 lowered the potential's resting cells by 20 to 75 meV/atom, so the potential's structures are approximate.", "check_against_measurements": "None of these values has been checked against measurements.", "atoms_in_the_cell": {"Ge": 15, "S": 13, "Se": 53}, "shows_crystalline_order": false, "formation_energy_ev_per_atom": -0.093, "r2scan_gap_ev": 1.566, "r2scan_gap_without_tail_states_ev": 1.944, "hse06_gap_ev": 2.21, "hse06_gap_without_tail_states_ev": 2.596, "relaxation": {"converged": true, "steps": 32, "energy_change_ev": -3.838, "largest_force_left_ev_per_angstrom": 0.047}, "structure_from_the_learned_potential": {"cubic_cell_side_angstrom": 13.712, "positions_angstrom": {"Ge": [[7.335, 0.365, 1.585], [1.897, 13.155, 9.226], [4.698, 6.482, 4.508], [7.242, 5.484, 9.717], [5.663, 11.016, 0.816], [12.858, 8.541, 6.055], [2.123, 4.443, 10.596], [11.212, 11.212, 7.288], [8.852, 4.8, 2.554], [8.492, 13.169, 7.147], [5.803, 7.919, 1.144], [0.242, 4.611, 12.863], [9.007, 2.927, 8.523], [5.398, 0.244, 3.883], [4.792, 13.59, 7.294]], "S": [[7.085, 4.588, 1.194], [3.867, 5.872, 10.562], [8.601, 5.066, 8.006], [5.489, 1.541, 2.054], [0.68, 2.295, 5.253], [7.86, 4.216, 11.46], [9.348, 13.095, 9.251], [9.838, 12.026, 5.747], [2.073, 3.347, 12.545], [0.147, 5.477, 10.791], [11.338, 12.776, 8.892], [0.185, 7.169, 7.516], [10.66, 8.118, 6.333]], "Se": [[11.363, 0.336, 11.798], [1.905, 7.68, 13.363], [4.061, 6.709, 2.216], [10.73, 9.536, 1.089], [3.698, 13.168, 10.758], [2.287, 3.064, 8.665], [4.988, 9.283, 13.07], [6.755, 9.664, 2.444], [0.641, 1.473, 9.242], [11.283, 4.029, 5.744], [10.384, 9.198, 8.253], [8.506, 1.745, 6.514], [2.278, 7.571, 6.926], [6.452, 11.918, 7.022], [9.577, 2.638, 3.212], [8.157, 6.105, 4.412], [2.721, 5.689, 5.582], [9.376, 8.939, 12.929], [9.272, 1.639, 1.074], [11.266, 2.681, 9.224], [11.325, 11.921, 12.866], [6.202, 8.814, 8.911], [0.293, 9.332, 12.945], [12.16, 4.425, 7.912], [7.108, 12.574, 13.46], [13.06, 0.605, 4.735], [10.27, 10.454, 11.332], [3.601, 12.054, 1.484], [3.834, 12.151, 3.841], [7.495, 7.697, 10.533], [5.12, 0.818, 9.458], [10.729, 5.926, 1.644], [7.374, 6.47, 0.046], [0.577, 6.196, 0.89], [1.639, 11.088, 12.1], [13.53, 7.928, 3.84], [10.115, 7.947, 2.725], [2.652, 12.566, 7.054], [5.249, 8.592, 5.494], [7.867, 2.24, 10.5], [11.972, 3.486, 13.519], [4.916, 1.652, 5.72], [7.575, 13.01, 3.692], [5.038, 4.942, 8.957], [7.034, 7.967, 6.876], [6.277, 4.746, 4.926], [0.441, 13.399, 2.854], [13.081, 11.325, 2.55], [12.827, 1.286, 13.338], [1.06, 9.83, 3.296], [0.441, 11.494, 10.112], [13.394, 10.801, 6.526], [13.291, 4.066, 4.5]]}}, "structure_relaxed_by_dft": {"cubic_cell_side_angstrom": 13.712, "positions_angstrom": {"Ge": [[6.984, 0.86, 1.637], [2.042, 12.421, 9.313], [5.049, 6.772, 4.558], [6.74, 5.015, 9.939], [5.523, 11.469, 0.846], [13.089, 8.705, 5.933], [1.998, 3.866, 10.405], [11.266, 11.31, 7.315], [9.003, 5.082, 2.781], [8.539, 13.307, 7.131], [6.027, 8.43, 1.195], [0.992, 4.158, 13.157], [9.169, 2.896, 8.693], [5.12, 0.612, 4.043], [4.789, 13.569, 7.523]], "S": [[7.238, 5.13, 1.401], [3.198, 5.508, 9.469], [8.463, 4.99, 8.489], [5.177, 2.035, 2.317], [13.071, 0.808, 5.34], [7.416, 3.75, 11.657], [9.201, 12.823, 9.225], [9.838, 12.085, 5.784], [2.853, 3.166, 12.343], [0.15, 4.843, 11.204], [11.252, 12.84, 8.965], [0.621, 7.659, 7.501], [10.934, 8.171, 6.307]], "Se": [[11.304, 1.061, 11.816], [2.207, 7.477, 13.163], [4.35, 7.188, 2.319], [10.581, 9.851, 1.155], [3.835, 12.516, 10.851], [1.623, 2.472, 8.516], [5.162, 9.672, 13.044], [6.769, 10.308, 2.484], [0.522, 0.534, 9.241], [12.033, 4.266, 5.452], [10.718, 9.189, 8.259], [8.51, 1.894, 6.615], [2.578, 8.119, 6.657], [6.524, 12.098, 6.918], [9.619, 2.805, 3.052], [8.519, 5.911, 4.946], [2.984, 6.052, 5.501], [8.921, 9.973, 13.061], [8.985, 1.945, 0.97], [11.539, 2.862, 8.901], [10.405, 13.009, 12.995], [5.299, 8.168, 8.993], [0.126, 8.576, 12.628], [12.1, 4.798, 7.738], [6.642, 13.223, 13.425], [12.063, 0.152, 3.497], [10.525, 10.914, 11.72], [3.423, 12.371, 1.544], [3.509, 12.568, 3.864], [6.533, 7.272, 10.733], [4.774, 0.671, 9.771], [10.908, 6.335, 2.202], [7.653, 6.931, 0.224], [1.322, 5.958, 0.954], [0.631, 10.778, 12.235], [0.04, 7.995, 3.764], [9.97, 8.464, 2.828], [3.001, 12.064, 7.176], [5.83, 8.86, 5.455], [8.045, 1.912, 10.572], [13.45, 2.538, 0.623], [4.666, 1.753, 6.075], [7.291, 13.392, 3.676], [4.882, 4.41, 8.559], [7.034, 8.281, 7.334], [6.415, 4.938, 5.174], [0.082, 13.225, 2.064], [13.639, 10.937, 1.662], [13.578, 1.168, 12.399], [1.448, 9.686, 3.004], [0.555, 10.673, 9.801], [13.323, 11.066, 6.167], [0.134, 2.851, 5.008]]}}, "run_times": ["a learned potential's quench at 0.5 K/ps in LAMMPS, 4 melts to a run, 4 runs (399 to 401 atoms): 5,614 to 5,779 s each on 4 vCPUs (AMD EPYC).", "a learned potential's quench of 6 small cells in LAMMPS (79 atoms): 238 s on 4 vCPUs (AMD EPYC).", "r²SCAN-D3 relaxation, 6 runs (78 to 81 atoms): 350 to 1,042 s each on 16 vCPUs (AMD EPYC, Intel Xeon).", "r²SCAN-D3 single point, 6 runs (78 to 81 atoms): 10 to 23 s each on 16 vCPUs (AMD EPYC, Intel Xeon).", "HSE06 single point, 6 runs (78 to 81 atoms): 39 to 70 s each on 16 vCPUs (AMD EPYC, Intel Xeon)."]}